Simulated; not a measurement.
{"formula": "BaSrTi2O6", "space_group": "Fm-3m", "property": "relaxed structure and ground state", "method": {"name": "r²SCANh", "program": "dft", "in_general": "The crystal is relaxed with density functional theory in a plane-wave PAW code, using r²SCANh, a hybrid of r²SCAN with a tenth of exact exchange, with spin. DFT starts from a learned potential's guess (PET-MAD or PET-OMat) where that lies near the starting structure, and from the starting structure too where the guess goes far. A few collinear magnetic orders are tried wherever a moment survives, and the relaxation keeps the starting symmetry unless such an order lowers it. All this is at 0 K, for perfectly ordered crystals, without zero-point energy, spin–orbit coupling, a Hubbard U or long-range dispersion forces. Here r²SCAN relaxes each crystal first and searches its magnetic orders. r²SCANh then relaxes it again on a coarser k-mesh, and its energy is corrected to the usual mesh by the change that r²SCAN shows between the two. That leaves an error of about 2 meV per atom in an insulator, and up to 20 in a metal. Where both functionals give a crystal no moments and a gap of over 0.15 eV, and r²SCAN shows that the coarser mesh displaces its structure, that is corrected in the same way.", "caveats": ["The real crystal has Ba and Sr at random. This is an ordered cubic model of it, in which they alternate."]}, "structure": {"cell": {"a": 7.881}, "sites": [["Ba", "4a", 0, 0, 0], ["Sr", "4b", 0.5, 0.5, 0.5], ["Ti", "8c", 0.25, 0.25, 0.25], ["O", "24d", 0, 0.25, 0.25]], "relaxed_in": "r²SCANh", "starting_structure": "a guess, made by putting Sr on some of the Ba sites of a supercell of BaTiO3", "before_relaxation": {"space_group": "Fm-3m", "cell": {"a": 7.899}, "sites": [["Ba", "4a", 0, 0, 0], ["Sr", "4b", 0.5, 0.5, 0.5], ["Ti", "8c", 0.25, 0.25, 0.25], ["O", "24d", 0, 0.25, 0.25]]}}, "values": {"volume_Å3_per_atom": 12.24, "density_g_per_cm3": 5.65, "band_gap_eV": 3.05, "least_direct_gap_eV": 3.05, "magnetic_order": "none"}, "notes_on_the_results": {"notes": ["Relaxed BaSrTi₂O₆: space group Fm-3m, 10 atoms in the primitive cell, 12.24 Å³ per atom, 5.65 g/cm³", "Neighbours: Ba has 12 O at 2.79 Å [BaO₁₂ cuboctahedron]. Sr has 12 O at 2.79 Å [SrO₁₂ cuboctahedron]. Ti has 6 O at 1.97 Å [TiO₆ octahedron]. O has 2 Ti at 1.97 Å (180° apart), 2 Ba at 2.79 Å and 2 Sr at 2.79 Å. The shortest Ba–Ti distance is 3.41 Å, Sr–Ti 3.41 Å, Ba–Sr 3.94 Å and Ti–Ti 3.94 Å.", "Formation energy: −3.444 eV per atom, from bcc Ba (space group Im-3m), fcc Sr (space group Fm-3m, ferromagnetic in the lowest state that our search found in r²SCANh, unlike the real metal; the moments lower it by about 15 meV per atom), hcp Ti (space group P6_3/mmc) and O₂ molecules.", "Magnetism: no moments.", "r²SCAN had relaxed the crystal to 12.35 Å³ per atom.", "Band gap (r²SCANh): 3.05 eV, direct, at Γ. On this structure r²SCAN's gap is 2.23 eV, and direct."]}, "run_times": {"this_calculation": ["The learned potential PET-MAD, first guess at the structure, which DFT may not use (10 atoms): 14 s on 4 vCPUs (AMD EPYC).", "r²SCAN single point, 4 runs (10 atoms): from 6 s (4×4×4 k-mesh, spin-polarised) to 9 s (7×7×7 k-mesh) on 4 vCPUs (Intel Xeon), summing to 28 s.", "r²SCAN relaxation (10 atoms, 4×4×4 k-mesh, 2 steps): 6 s on 4 vCPUs (Intel Xeon).", "r²SCANh relaxation (10 atoms, 4×4×4 k-mesh, 4 steps): 14 s on 16 vCPUs (AMD EPYC).", "r²SCAN single point with band energies, 2 runs (10 atoms, 4×4×4 k-mesh): 5 s (bands at 2 k-points) and 7 s (bands at 32 k-points) on 4 vCPUs (Intel Xeon).", "r²SCANh single point (10 atoms, 4×4×4 k-mesh): 6 s on 16 vCPUs (AMD EPYC).", "Together these used 9.3 vCPU-minutes."]}}